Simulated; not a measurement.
{"property": "the segregation of a surface solute to a step, and its effect on the step's energy", "crystal": "hcp Ru", "terrace": "(0001)", "step": "the A step (close-packed, with a square microfacet)", "guest": "Au", "series": ["Solutes at the A step (close-packed, with a square microfacet) on Ru(0001), by the guest", "Au as a solute at steps, by the surface and its step"], "method": "Plane-wave PAW DFT in VASP 6.6.1, in r²SCAN+rVV10, PBEsol and RPBE, with the datasets Ru and Au (made for PBE), a cutoff of 400 eV and 0.3 eV of first-order Methfessel–Paxton smearing, from which the energies are extrapolated to none. In rVV10, b is 11.95. PBEsol relaxed the atoms, keeping their symmetry, until no force passed 0.020 eV/Å, with rough real-space projectors and 5 k-points in the whole zone. Each method's energy is a single point on that structure, stretched to the method's own bulk lattice, on 9 k-points in PBEsol and as dense a mesh in the others. The runs have no spin. There is no spin–orbit, zero-point or thermal term. No reconstruction was tried, though some real faces and edges have one. The slab is a (01-19) vicinal face of 138 atoms, about 5 layers thick with its lowest 69 atoms held, whose terraces are 10.5 Å wide on average, between A and B steps in turn. It has one guest in each 8.1 Å along the steps. All sites share that cell and k-mesh, and the single points have a dipole correction.", "definitions": "The guest took the place of one Ru atom in the top layer: in the terrace's middle, in the step's edge, or in its foot, which is the lower terrace's first bare row. It was also added against the step, where the next row would begin, and in each sort of hollow in the terrace's middle. Those slabs have one more Ru atom, which is counted at the bulk metal's energy, as if it came from a kink. Deeper sites, kinks and pairs of guests weren't tried, and any of them may lie lower. The binding is the lowest energy in the terrace's middle less the lowest at the step, so a positive one means that the guest gathers at steps. The ratio of occupancies is the Boltzmann factor of that alone, for dilute guests in equilibrium. The change in the step's energy is for moving one guest from the terraces to each 8.1 Å of step. Distances are PBEsol's, with the edge and the terrace's plane taken at the unrelaxed sites, and neighbours' coordinates are along the step, across it towards the lower terrace, and up from the terrace. A change in the work function is from the clean slab's, is converged only to about 0.04 eV, and is left out where a run's density hadn't settled enough for that.", "known_errors": "This method missed our check against 30 observations of whether a guest gathers at steps, which asked it to beat always guessing steps. The sign of r²SCAN+rVV10's binding was right in 27 of the 29 that it was run on, and PBEsol's and RPBE's in 28 of 30, exactly as many as by that guess. Every wrong sign was that of a binding within about 0.06 eV of zero, and r²SCAN+rVV10's for Fe in Pt compared unlike magnetic states. The test is weak: only two of the observed guests stay on terraces, several were seen as rows and not as single atoms, and it doesn't test the binding's size. Those counts are for our usual k-mesh. On a denser one, r²SCAN+rVV10's binding of S on Cu(100) goes from just under zero to 0.02 eV, which makes that sign wrong too. The cell's size is the largest numerical error that we found. In PBEsol tests of guests on Cu, Mo and Ru, terraces about 1.5 times as wide moved the binding by 0.01 to 0.12 eV, which is 5 to 40% of those over 0.1 eV. From five to seven layers, that of Cu in Mo ranged from 0.30 to 0.35 eV. From five to eight, that of In in Cu fell from 0.13 to 0.09 eV, though on a denser k-mesh only from 0.11 to 0.10. Denser meshes moved four guests' bindings by at most 0.02 eV (17%), but that of S on a thinner slab of Cu(100) from 0.03 to 0.06 eV. For 40 guests on Cu and Ag that we chose for their sensitivity to the mesh, one 1.4 times as dense each way as our usual one moved the bindings by a median of 0.03 eV and by at most 0.05 eV, and those over 0.1 eV by 4 to 30%. On Al, a mesh 1.7 times as dense each way as our usual one moved them by up to 0.05 eV, which took that of Ag from 0.25 to 0.20 eV (20%). Relaxing in each method moved those of In and O on Cu, which have no spin, by under 0.01 eV (5%). In r²SCAN+rVV10 it lowered that of Mo in Cu, whose moment differs between methods, by 0.03 eV (19%). Randomly moved starts found no lower site in four cases.", "binding_to_the_step_eV": {"r²SCAN+rVV10": 0.3, "PBEsol": 0.32, "RPBE": 0.33}, "agreement": "The methods agree on its sign, and their range is 11% of their mean.", "energies_relative_to_that_in_the_terrace_eV": {"in the edge": {"r²SCAN+rVV10": -0.3, "PBEsol": -0.32, "RPBE": -0.33}, "in the foot": {"r²SCAN+rVV10": 0.49, "PBEsol": 0.47, "RPBE": 0.48}, "added against the step": {"r²SCAN+rVV10": -0.21, "PBEsol": -0.2, "RPBE": -0.33}, "added on the terrace": {"r²SCAN+rVV10": 0.59, "PBEsol": 0.64, "RPBE": 0.23}}, "lowest_at_the_step": {"r²SCAN+rVV10": "in the edge", "PBEsol": "in the edge", "RPBE": "added against the step, or in the edge, within 0.05 eV"}, "check_of_the_k_mesh": "On the relaxations' mesh, which is about 1.5 times as coarse each way, PBEsol's binding changes by +30 meV (9%), and its energies relative to the terrace by up to 34 meV. The values' own mesh usually errs by much less.", "log10_of_the_ratio_of_the_best_step_site's_occupancy_to_the_best_terrace_site's": {"25 °C": {"r²SCAN+rVV10": 5.1, "PBEsol": 5.3, "RPBE": 5.6}, "200 °C": {"r²SCAN+rVV10": 3.2, "PBEsol": 3.4, "RPBE": 3.6}, "400 °C": {"r²SCAN+rVV10": 2.2, "PBEsol": 2.4, "RPBE": 2.5}}, "change_in_the_step's_energy_at_this_coverage_meV_per_ang": {"r²SCAN+rVV10": -37, "PBEsol": -39, "RPBE": -41}, "clean_A_and_B_steps_mean_energy_from_thicker_slabs_meV_per_ang": {"r²SCAN+rVV10": 229, "PBEsol": 230, "RPBE": 187}, "sites": [{"site": 1, "place": "in the terrace", "nearest_atoms": "6 Ru of the terrace at 2.76 to 2.77 Å and 3 Ru beneath the surface at 2.83 to 2.84 Å", "above_the_terrace's_plane_ang": 0.23, "energy_relative_to_that_in_the_terrace_eV": {"r²SCAN+rVV10": 0.0, "PBEsol": 0.0, "RPBE": 0.0}, "neighbours_from_the_guest_ang": ["Ru 1.38 -2.38 -0.29", "Ru -1.38 -2.38 -0.29", "Ru 1.37 2.38 -0.33", "Ru -1.37 2.38 -0.33", "Ru 2.76 -0.01 -0.30", "Ru -2.76 -0.01 -0.30", "Ru 0.00 -1.55 -2.37", "Ru 1.34 0.77 -2.39", "Ru -1.34 0.77 -2.39"]}, {"site": 2, "place": "in the edge", "nearest_atoms": "2 Ru beneath the surface at 2.75 Å, 2 Ru of the edge at 2.75 Å, 2 Ru of the terrace at 2.76 Å and 1 Ru of the foot at 2.78 Å", "beyond_the_edge_ang": -0.01, "above_the_edge_ang": 0.13, "energy_relative_to_that_in_the_terrace_eV": {"r²SCAN+rVV10": -0.3, "PBEsol": -0.32, "RPBE": -0.33}, "neighbours_from_the_guest_ang": ["Ru -1.34 -0.75 -2.28", "Ru 1.34 -0.75 -2.28", "Ru 2.74 -0.11 -0.24", "Ru -2.74 -0.11 -0.24", "Ru -1.39 -2.37 -0.20", "Ru 1.39 -2.37 -0.20", "Ru 0.00 1.60 -2.28"]}, {"site": 3, "place": "in the foot", "nearest_atoms": "1 Ru of the edge at 2.66 Å, 2 Ru of the terrace at 2.71 Å, 2 Ru of the foot at 2.75 Å and 5 Ru beneath the surface at 2.81 to 2.93 Å", "beyond_the_edge_ang": 1.66, "above_the_edge_ang": -1.84, "energy_relative_to_that_in_the_terrace_eV": {"r²SCAN+rVV10": 0.49, "PBEsol": 0.47, "RPBE": 0.48}, "neighbours_from_the_guest_ang": ["Ru 0.00 -1.92 1.84", "Ru 1.39 2.30 -0.33", "Ru -1.39 2.30 -0.33", "Ru 2.74 -0.08 -0.27", "Ru -2.74 -0.08 -0.27", "Ru -1.34 -2.46 -0.26", "Ru 1.34 -2.46 -0.26", "Ru 1.34 0.67 -2.40", "Ru -1.34 0.67 -2.40", "Ru 0.00 -1.65 -2.41"]}, {"site": 4, "place": "added against the step", "nearest_atoms": "2 Ru of the foot at 2.68 Å, 2 Ru of the edge at 2.74 Å and 1 Ru of the terrace at 2.78 Å", "beyond_the_edge_ang": 2.26, "above_the_edge_ang": 0.06, "energy_relative_to_that_in_the_terrace_eV": {"r²SCAN+rVV10": -0.21, "PBEsol": -0.2, "RPBE": -0.33}, "change_in_the_work_function_eV": {"PBEsol": 0.02}, "neighbours_from_the_guest_ang": ["Ru -1.37 -0.67 -2.20", "Ru 1.37 -0.67 -2.20", "Ru 1.34 -2.38 -0.15", "Ru -1.34 -2.38 -0.15", "Ru 0.00 1.66 -2.23"]}, {"site": 5, "place": "added on the terrace, in an fcc hollow", "nearest_atoms": "3 Ru of the terrace at 2.67 Å", "above_the_terrace's_plane_ang": 2.11, "energy_relative_to_that_in_the_terrace_eV": {"r²SCAN+rVV10": 0.59, "PBEsol": 0.64, "RPBE": 0.23}, "neighbours_from_the_guest_ang": ["Ru 0.00 -1.56 -2.17", "Ru -1.36 0.78 -2.17", "Ru 1.36 0.78 -2.17"]}, {"site": 6, "place": "added on the terrace, in an hcp hollow", "nearest_atoms": "3 Ru of the terrace at 2.66 to 2.67 Å", "above_the_terrace's_plane_ang": 2.1, "energy_above_this_place's_lowest_in_the_relaxations_eV": {"PBEsol": 0.01}}], "clean_slab_in_PBEsol": {"work_function_eV": 4.86, "atom_of_the_terrace": {"neighbours_within_3.1_ang": 9, "filled_d_states'_centre_relative_to_the_Fermi_level_eV": -2.71}, "atom_of_the_foot": {"neighbours_within_3.1_ang": 10, "filled_d_states'_centre_relative_to_the_Fermi_level_eV": -2.84}, "atom_of_the_edge": {"neighbours_within_3.1_ang": 7, "filled_d_states'_centre_relative_to_the_Fermi_level_eV": -2.55}}, "bulk_lattices_ang": {"r²SCAN+rVV10": {"a": 2.701, "c": 4.253}, "PBEsol": {"a": 2.687, "c": 4.235}, "RPBE": {"a": 2.728, "c": 4.299}}, "doubts": ["Some of these results are doubtful; see the notes after them."], "notes_on_the_results": {"doubts": ["The single points leave forces of up to 0.43 eV/Å in RPBE, so relaxing further in that method would change the energy more than usual."]}, "run_times": ["r²SCAN+rVV10 fit of a bulk lattice, in VASP (2 atoms): 517 s on 16 vCPUs (AMD EPYC).", "PBEsol fit of a bulk lattice, in VASP (2 atoms): 189 s on 16 vCPUs (AMD EPYC).", "RPBE fit of a bulk lattice, in VASP (2 atoms): 158 s on 16 vCPUs (AMD EPYC).", "PBEsol relaxation of a slab, in VASP, 10 runs (46 to 139 atoms): 730 to 3,990 s each on 32 vCPUs (AMD EPYC).", "PBEsol single point of a slab, in VASP, 10 runs (138 to 139 atoms): 1,707 to 4,052 s each on 32 vCPUs (AMD EPYC, Intel Xeon).", "r²SCAN+rVV10 single point of a slab, in VASP, 8 runs (138 to 139 atoms): 2,293 to 5,056 s each on 32 vCPUs (AMD EPYC, Intel Xeon).", "RPBE single point of a slab, in VASP, 8 runs (138 to 139 atoms): 1,399 to 2,875 s each on 32 vCPUs (AMD EPYC, Intel Xeon)."]}